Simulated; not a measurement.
{"material": "Cmcm Ta₃N₅(110) on Fd-3m CoAl₂O₄(111)", "family": "junctions of semiconductors and insulators", "design": {"substrate": "CoAl2O4", "film": "Ta3N5", "fit": 1}, "method": "One abrupt interface between two stoichiometric slabs in vacuum, at 0 K, with the film strained to the substrate. Indices are on the axes of each space group's standard setting. Each crystal was relaxed beforehand in r²SCAN+rVV10 in VASP. The learned potential PET-MAD ranked its faces and endings, and with D3 chose the arrangement, and but for magnetic metals and some other magnets set the film's thinning and inner displacements and each slab's far face, which DFT holds as they are. r²SCAN+rVV10 in our DFT code (PAW, 480 eV, dipole correction) relaxed up to 6 Å on each side of the interface, and the same atoms of each slab alone, for up to three pairs of endings. The values are those of the pair with the highest work of separation less the cost of its two cuts, which is the potential's less what the bare slabs gain in DFT. Band edges are those of the unstrained bulk crystals in HSE06, plus any spin–orbit shift from r²SCAN in VASP, lined up by the atoms' potentials in each slab's middle, and followed to the interface along any field there.", "check_against_measurements": {"summary": "The valence offsets were compared with published measurements on 103 pairs, whatever face was measured, and the conduction offsets on 40, many of them derived from measured gaps. They were 0.91 and 0.93 eV off (root mean square). Half of the valence offsets were within 0.38 eV, but 19 missed by over 1 eV, and the worst by 3.9 eV. Sorted afterwards, those with a face that is said to be made neutral by a partly filled plane, or with a warning of a field, did no better than predicting no change, and those with a gap of over 6 eV were about 1.2 eV off. The work and the dipole are unchecked. About a fifth of the library was added after this comparison: most of its magnets, ordered alloys and semimetals, every crystal of over 24 atoms, and those with Pr, Nd or a noble gas.", "properties": {"valence offset": {"bar": "missed, with a mean error in a change of 0.92 eV, against a bar of 0.35 and 1.76 for predicting no change", "least_change_taken_as_resolved": "0.95 eV"}, "conduction offset": {"bar": "missed, with a mean error in a change of 0.70 eV, against a bar of 0.35 and 1.42 for predicting no change", "least_change_taken_as_resolved": "0.95 eV"}}}, "known_limit": "Our DFT code often warns that a k-mesh, which is shifted off Γ, lacks the crystal's symmetry. For 107 bulk crystals with that warning, the HSE06 gaps were within 0.1 eV of VASP's. Its effect on the slabs is untested.", "warnings": ["HSE06 can miss a magnet's gap by over 1 eV. It makes those of iron(III)'s and chromium(III)'s oxides too wide, and those of manganese(II)'s compounds too narrow.", "Nothing tests how far the two crystals would react in time, or whether this interface could be grown. Other faces, endings or oxygen contents can give very different values."], "caution": "Some of these results are doubtful; see the notes after them.", "substrate": {"formula": "CoAl2O4", "space_group": "Fd-3m", "lattice_lengths_A": [8.068, 8.068, 8.068], "face": "(111)", "cells_in_the_ending": 2, "outer_planes_before_relaxing": "O, Co at 0.6 Å, Al at 1.2 Å, Co at 1.8 Å", "on_the_relaxed_bare_face": "each element's outermost atom lies at a depth of 0.0 Å for O, 1.1 Å for Co and 1.3 Å for Al", "space_group_note": "The group is that without the spins. The cell was relaxed in a magnetic order of lower symmetry.", "hse06_gap_eV": 5.09, "r2scan_rvv10_gap_without_spin_orbit_coupling_eV": 2.26, "spin_orbit_coupling_included": false, "bare_ionisation_energy_eV": 7.32, "bare_electron_affinity_eV": 2.23}, "film": {"formula": "Ta3N5", "space_group": "Cmcm", "lattice_lengths_A": [3.874, 10.24, 10.272], "face": "(110)", "cells_in_the_ending": 1, "outer_planes_before_relaxing": "N₃, Ta₃ at 0.6 Å, N₂ at 0.9 Å, N₂ at 1.3 Å", "on_the_relaxed_bare_face": "each element's outermost atom lies at a depth of 0.0 Å for N and 0.6 Å for Ta", "note": "The lattice lengths are the unstrained crystal's, and the bare levels the strained film's.", "hse06_gap_eV": 2.24, "r2scan_rvv10_gap_without_spin_orbit_coupling_eV": 1.58, "spin_orbit_coupling_included": true, "bare_ionisation_energy_eV": 6.4, "bare_electron_affinity_eV": 4.16}, "fit": "1 cell of Ta₃N₅(110) on 2 of CoAl₂O₄(111), with [1-10] along [10-1], in 56.4 Å² and 224 atoms; the film is strained by +4.2% and −3.8% in the plane and −0.6% along its normal", "values": {"valence_offset_eV": -0.27, "conduction_offset_eV": -3.13, "work_of_separation_J_per_m2": 1.5, "shortest_distance_across_A": 1.9, "interface_dipole_eV": -1.19, "alignment": "staggered (type II), with the lower conduction edge in Ta₃N₅ and the higher valence edge in CoAl₂O₄"}, "standard_errors": {"work_of_separation_J_per_m2": 0.01, "valence_offset_eV": 0.35, "conduction_offset_eV": 0.35, "interface_dipole_eV": 0.35}, "definitions": {"valence_offset_eV": "The film's valence edge less the substrate's.", "conduction_offset_eV": "The film's conduction edge less the substrate's.", "work_of_separation_J_per_m2": "The energy to part the interface into two relaxed slabs, with the film still strained.", "shortest_distance_across_A": "The shortest distance between an atom of the substrate and one of the film.", "interface_dipole_eV": "How far joining raises the film's levels against the substrate's, from where a common vacuum level puts them.", "standard_errors": "Rough allowances for tied endings, a field in a slab, charge in r²SCAN's bands or a semimetal's gap on the k-mesh. They aren't statistical, and leave out the method's own error."}, "search": ["the learned potential PET-MAD, with D3's dispersion, relaxed 32 placings of 2 pairs of endings, and has a work of separation of 1.43 J/m² for this one", "CoAl₂O₄(111) is made neutral by a partly filled outer plane, and ends, before relaxing and in 2 cells of its face, in O, Co at 0.6 Å, Al at 1.2 Å, Co at 1.8 Å", "Ta₃N₅ ends, before relaxing and in one cell of its face, in N₃, Ta₃ at 0.6 Å, N₂ at 0.9 Å, N₂ at 1.3 Å", "the potential has no spin, and was given Zn in place of Co"], "other_endings": ["in the same DFT with CoAl₂O₄ ending in O, Al at 1.2 Å, Co₂ at 1.8 Å, O₇ at 2.5 Å, which ranks 0.01 J/m² behind: valence offset +0.43 eV, conduction offset −2.43 eV, dipole −0.49 eV and work of separation 1.49 J/m², with a bare ionisation energy of 7.32 eV for CoAl₂O₄ and N–Co nearest across (its joined cell's furthest atom, of N, moved 1.56 Å; less sure, for states deep in a bare slab's gap, a rearranged joined cell and a rearranged bare slab)", "another pair of endings ties with the first, in this ranking or in the potential's alone, so its values could have come first"], "bonding": "shortest distance across 1.90 Å (N–Co, the film's atom first); contacts within 1.17 times their covalent radii and 0.7 Å of both atoms' shortest: N–Co 3.5 per nm² at 1.90–2.08 Å, N–Al 1.8 per nm² at 1.97 Å, Ta–O 3.5 per nm² at 1.98–2.33 Å", "magnetism": ["bulk CoAl₂O₄ is antiferromagnetic, with 2.6 µB on Co, which came lowest from 2 collinear starts in VASP's r²SCAN before it was relaxed, by 16 meV for each magnetic atom; longer and non-collinear orders weren't tried, and the real crystal's may differ", "in our DFT code's spheres, which differ from VASP's, its magnetic atoms nearest the interface have 2.3 to 2.4 µB on Co, against 2.3 to 2.4 µB on Co at the bare face; inside the slab they have 2.4 µB on Co", "CoAl₂O₄'s cells are counted as magnetic ones, and its slab's moments needn't cancel", "with spins started as in the bulk, the joined cell has 0.0 µB, and its parts 0.0"], "moments_of_the_structures_atoms_bohr_magnetons": [-0.09, -2.34, 0.0, 2.35, 0.06, 0.1, 0.06, -0.03, -0.05, -0.01, -0.04, 0.0, 0.0, 0.0, 0.0, -0.0, -0.0, 0.05, 0.05, -0.06, -0.06, -0.05, -0.06, -0.06, -0.05, -2.39, -2.41, -0.0, -0.0, 2.42, 2.44, 0.05, 0.06, 0.06, 0.06, 0.06, 0.06, -0.06, -0.06, -0.0, -0.0, -0.0, -0.0, -0.0, -0.0, 0.06, 0.06, -0.06, -0.06, -0.06, -0.06, -0.06, -0.06, -2.42, -2.42, 0.0, -0.0, 2.42, 2.42, 0.06, 0.06, 0.06, 0.06, 0.06, 0.06, -0.06, -0.06, 0.0, 0.0, 0.0, 0.0, 0.0, 0.0, 0.06, 0.06, -0.06, -0.06, -0.06, -0.06, -0.06, -0.06, -2.42, -2.45, 0.0, 0.0, 2.41, 2.41, 0.05, 0.05, 0.06, 0.05, 0.06, 0.06, -0.05, -0.04, 0.0, -0.0, -0.0, 0.0, 0.0, -0.0, 0.01, 0.01, -0.07, -0.09, -0.07, 0.07, 0.1, -2.41, 0.0, 2.34, -0.0, 0.0, -0.0, 0.0, -0.0, -0.0, -0.0, 0.0, 0.0, 0.0, 0.0, -0.0, -0.0, -0.0, 0.0, 0.0, 0.0, 0.0, -0.0, 0.0, -0.0, -0.0, -0.0, 0.0, 0.0, 0.0, 0.0, -0.0, -0.0, -0.0, 0.0, 0.0, 0.0, 0.0, -0.0, 0.0, -0.0, -0.0, -0.0, 0.0, 0.0, 0.0, 0.0, -0.0, -0.0, -0.0, 0.0, 0.0, 0.0, 0.0, -0.0, 0.0, -0.0, -0.0, -0.0, 0.0, 0.0, 0.0, 0.0, -0.0, -0.0, -0.0, 0.0, 0.0, 0.0, 0.0, 0.0, 0.0, -0.0, -0.0, -0.0, 0.0, 0.0, 0.0, 0.0, 0.0, -0.0, 0.0, 0.0, 0.0, 0.0, -0.0, 0.0, 0.0, -0.0, -0.0, 0.0, 0.0, 0.0, 0.0, 0.0, 0.0, -0.0, -0.0, 0.0, -0.0, 0.0, -0.0, 0.0, 0.0, 0.0, 0.0, 0.0, -0.0, 0.0, 0.0, 0.01, 0.0, 0.0, -0.0, 0.0, -0.02, 0.06], "structure": {"cell_A": [[5.705, 0.0, 0.0], [0.0, 9.881, 0.0], [0.0, 0.0, 60.48]], "symbols": "O Co Al Co O O O O O O O Al Al Al Al Al Al O O O O O O O O Co Co Al Al Co Co O O O O O O O O Al Al Al Al Al Al O O O O O O O O Co Co Al Al Co Co O O O O O O O O Al Al Al Al Al Al O O O O O O O O Co Co Al Al Co Co O O O O O O O O Al Al Al Al Al Al O O O O O O O Co Al Co O N N N Ta Ta Ta N N N N Ta Ta Ta N N N N N N Ta Ta Ta N N N N Ta Ta Ta N N N N N N Ta Ta Ta N N N N Ta Ta Ta N N N N N N Ta Ta Ta N N N N Ta Ta Ta N N N N N N Ta Ta Ta N N N N Ta Ta Ta N N N N N N Ta Ta Ta N N N N Ta Ta Ta N N N N N N Ta Ta Ta N N N N Ta Ta Ta N N N", "substrate_atoms": 112, "positions_from_the_learned_potential_A": [[0.63, 7.9, 7.71], [1.12, 9.33, 8.82], [0.07, 6.92, 8.97], [2.87, 4.98, 9.65], [4.44, 6.0, 9.83], [2.86, 3.18, 10.06], [1.25, 5.93, 9.96], [1.56, 0.8, 10.03], [5.66, 8.19, 10.24], [5.63, 3.35, 10.14], [2.76, 8.31, 10.23], [4.24, 2.69, 11.14], [0.02, 4.94, 11.08], [1.37, 2.45, 10.85], [1.38, 7.46, 11.23], [2.61, 9.84, 11.24], [4.21, 7.53, 11.13], [5.65, 6.56, 12.08], [2.93, 1.61, 11.97], [1.26, 4.04, 12.2], [2.83, 6.78, 12.23], [4.43, 4.12, 12.26], [4.03, 9.02, 12.26], [5.67, 1.87, 12.15], [1.49, 8.96, 12.38], [2.8, 4.96, 12.89], [5.6, 0.08, 12.86], [0.03, 3.31, 13.42], [2.84, 8.24, 13.49], [5.7, 6.58, 14.03], [2.86, 1.65, 13.98], [1.59, 7.51, 14.68], [0.0, 4.75, 14.68], [4.12, 7.51, 14.68], [4.44, 2.56, 14.68], [2.85, 9.69, 14.68], [1.26, 2.56, 14.68], [2.85, 4.94, 14.81], [0.0, 9.88, 14.81], [1.43, 4.12, 15.78], [2.85, 6.59, 15.78], [4.28, 4.12, 15.78], [4.28, 9.06, 15.78], [0.0, 1.65, 15.78], [1.43, 9.06, 15.78], [2.85, 8.23, 16.74], [0.0, 3.29, 16.74], [4.12, 5.67, 16.88], [0.0, 8.42, 16.88], [1.59, 5.67, 16.88], [1.26, 0.73, 16.88], [2.85, 3.48, 16.88], [4.44, 0.73, 16.88], [0.0, 6.59, 17.53], [2.85, 1.65, 17.53], [2.85, 4.94, 18.11], [0.0, 9.88, 18.11], [2.85, 8.23, 18.69], [0.0, 3.29, 18.69], [4.44, 9.15, 19.34], [2.85, 6.4, 19.34], [1.26, 9.15, 19.34], [1.59, 4.21, 19.34], [0.0, 1.46, 19.34], [4.12, 4.21, 19.34], [0.0, 6.59, 19.47], [2.85, 1.65, 19.47], [4.28, 5.76, 20.44], [0.0, 8.23, 20.44], [1.43, 5.76, 20.44], [1.43, 0.82, 20.44], [2.85, 3.29, 20.44], [4.28, 0.82, 20.44], [0.0, 0.0, 21.4], [2.85, 4.94, 21.4], [1.26, 7.32, 21.53], [2.85, 0.19, 21.53], [4.44, 7.32, 21.53], [4.12, 2.38, 21.53], [0.0, 5.13, 21.53], [1.59, 2.38, 21.53], [2.85, 8.23, 22.18], [0.01, 3.29, 22.26], [5.67, 6.59, 22.75], [2.87, 1.65, 22.77], [5.66, 9.84, 23.33], [2.76, 4.87, 23.35], [1.58, 0.84, 23.88], [5.67, 8.02, 23.97], [4.12, 0.91, 23.98], [4.33, 5.87, 23.92], [2.81, 3.08, 24.04], [1.2, 5.8, 24.0], [2.89, 8.17, 24.11], [0.08, 3.35, 24.28], [1.37, 7.34, 25.07], [2.87, 0.0, 25.02], [4.26, 7.4, 25.11], [4.22, 2.46, 25.33], [5.45, 5.0, 25.04], [1.36, 2.21, 25.06], [2.77, 1.59, 26.04], [5.65, 6.54, 26.03], [4.07, 8.97, 26.25], [5.7, 1.72, 26.15], [1.55, 8.97, 25.96], [2.78, 6.76, 26.26], [4.33, 4.11, 26.16], [0.03, 9.82, 26.8], [2.69, 8.33, 27.26], [3.23, 5.12, 27.27], [3.33, 7.75, 28.83], [5.27, 0.09, 52.77], [5.27, 3.6, 52.77], [0.29, 6.78, 52.5], [0.43, 1.84, 52.23], [0.96, 4.93, 52.01], [0.96, 8.64, 52.01], [2.05, 0.58, 51.96], [2.06, 3.1, 51.95], [2.95, 8.08, 51.57], [2.95, 5.49, 51.57], [3.75, 3.7, 51.33], [3.75, 9.87, 51.34], [4.36, 6.78, 51.04], [4.91, 1.84, 50.75], [5.58, 8.53, 50.48], [5.58, 5.03, 50.48], [3.56, 0.09, 49.22], [3.56, 3.59, 49.22], [4.21, 6.78, 48.97], [4.63, 1.84, 48.74], [5.3, 4.91, 48.49], [5.29, 8.65, 48.49], [0.43, 0.56, 48.15], [0.43, 3.12, 48.15], [1.38, 8.07, 47.92], [1.37, 5.49, 47.92], [2.21, 3.7, 47.62], [2.21, 9.87, 47.62], [2.87, 6.78, 47.39], [3.31, 1.84, 47.21], [3.99, 8.53, 46.96], [3.98, 5.03, 46.96], [2.1, 0.09, 45.59], [2.1, 3.59, 45.59], [2.77, 6.78, 45.35], [3.21, 1.84, 45.16], [3.87, 4.93, 44.93], [3.87, 8.63, 44.93], [4.71, 0.55, 44.63], [4.71, 3.13, 44.63], [5.65, 8.07, 44.32], [5.65, 5.49, 44.32], [0.78, 3.7, 44.02], [0.78, 9.87, 44.02], [1.44, 6.78, 43.79], [1.88, 1.84, 43.6], [2.56, 8.53, 43.36], [2.55, 5.03, 43.36], [0.67, 0.09, 41.99], [0.67, 3.59, 41.99], [1.35, 6.78, 41.75], [1.78, 1.84, 41.56], [2.45, 4.93, 41.33], [2.44, 8.63, 41.33], [3.28, 0.55, 41.03], [3.28, 3.13, 41.03], [4.22, 8.07, 40.72], [4.22, 5.49, 40.72], [5.06, 3.7, 40.42], [5.05, 9.87, 40.42], [0.02, 6.78, 40.19], [0.45, 1.84, 40.0], [1.13, 8.53, 39.76], [1.13, 5.03, 39.76], [4.95, 0.09, 38.39], [4.94, 3.59, 38.39], [5.62, 6.78, 38.14], [0.35, 1.84, 37.96], [1.02, 4.93, 37.73], [1.01, 8.63, 37.73], [1.85, 0.55, 37.43], [1.85, 3.13, 37.43], [2.79, 8.07, 37.12], [2.79, 5.49, 37.12], [3.63, 3.7, 36.81], [3.63, 9.87, 36.82], [4.29, 6.78, 36.58], [4.72, 1.84, 36.4], [5.41, 8.53, 36.15], [5.4, 5.03, 36.16], [3.52, 0.09, 34.79], [3.52, 3.59, 34.79], [4.19, 6.78, 34.54], [4.63, 1.84, 34.36], [5.29, 4.93, 34.13], [5.29, 8.63, 34.13], [0.37, 0.55, 33.7], [0.45, 3.12, 33.93], [1.38, 8.07, 33.65], [1.35, 5.49, 33.55], [2.21, 3.69, 33.28], [2.22, 9.84, 33.21], [2.83, 6.77, 33.04], [3.27, 1.85, 32.75], [3.88, 8.54, 32.63], [3.96, 5.04, 32.52], [2.14, 0.0, 31.15], [1.94, 3.64, 31.26], [2.59, 6.8, 31.02], [3.11, 1.83, 30.69], [3.79, 4.97, 30.44], [3.9, 8.52, 30.58], [4.46, 0.47, 29.92], [4.59, 3.16, 30.23], [0.04, 8.08, 30.63], [5.47, 5.58, 29.67], [0.85, 3.72, 29.74], [0.69, 0.08, 29.77], [1.26, 6.95, 29.55], [1.52, 1.89, 29.31], [1.12, 8.7, 28.38], [2.29, 5.04, 28.95]], "relaxed_positions_A": [[0.63, 7.9, 7.71], [1.12, 9.33, 8.82], [0.07, 6.92, 8.97], [2.87, 4.98, 9.65], [4.44, 6.0, 9.83], [2.86, 3.18, 10.06], [1.25, 5.93, 9.96], [1.56, 0.8, 10.03], [5.66, 8.19, 10.24], [5.63, 3.35, 10.14], [2.76, 8.31, 10.23], [4.24, 2.69, 11.14], [0.02, 4.94, 11.08], [1.37, 2.45, 10.85], [1.38, 7.46, 11.23], [2.61, 9.84, 11.24], [4.21, 7.53, 11.13], [5.65, 6.56, 12.08], [2.93, 1.61, 11.97], [1.26, 4.04, 12.2], [2.83, 6.78, 12.23], [4.43, 4.12, 12.26], [4.03, 9.02, 12.26], [5.67, 1.87, 12.15], [1.49, 8.96, 12.38], [2.8, 4.96, 12.89], [5.6, 0.08, 12.86], [0.03, 3.31, 13.42], [2.84, 8.24, 13.49], [5.7, 6.58, 14.03], [2.86, 1.65, 13.98], [1.59, 7.51, 14.68], [0.0, 4.75, 14.68], [4.12, 7.51, 14.68], [4.44, 2.56, 14.68], [2.85, 9.69, 14.68], [1.26, 2.56, 14.68], [2.85, 4.94, 14.81], [0.0, 9.88, 14.81], [1.43, 4.12, 15.78], [2.85, 6.59, 15.78], [4.28, 4.12, 15.78], [4.28, 9.06, 15.78], [0.0, 1.65, 15.78], [1.43, 9.06, 15.78], [2.85, 8.23, 16.74], [0.0, 3.29, 16.74], [4.12, 5.67, 16.88], [0.0, 8.42, 16.88], [1.59, 5.67, 16.88], [1.26, 0.73, 16.88], [2.85, 3.48, 16.88], [4.44, 0.73, 16.88], [0.0, 6.59, 17.53], [2.85, 1.65, 17.53], [2.85, 4.94, 18.11], [0.0, 9.88, 18.11], [2.85, 8.23, 18.69], [0.0, 3.29, 18.69], [4.44, 9.15, 19.34], [2.85, 6.4, 19.34], [1.26, 9.15, 19.34], [1.59, 4.21, 19.34], [0.0, 1.46, 19.34], [4.12, 4.21, 19.34], [0.0, 6.59, 19.47], [2.85, 1.65, 19.47], [4.28, 5.76, 20.44], [0.0, 8.23, 20.44], [1.43, 5.76, 20.44], [1.43, 0.82, 20.44], [2.85, 3.29, 20.44], [4.28, 0.82, 20.44], [0.0, 0.0, 21.4], [2.85, 4.94, 21.4], [1.26, 7.32, 21.53], [2.85, 0.19, 21.53], [4.44, 7.32, 21.53], [4.12, 2.38, 21.53], [0.0, 5.13, 21.53], [1.59, 2.38, 21.53], [2.86, 8.24, 22.19], [0.01, 3.29, 22.27], [5.68, 6.58, 22.75], [2.87, 1.66, 22.77], [5.66, 9.84, 23.33], [2.77, 4.86, 23.35], [1.59, 0.84, 23.89], [5.68, 8.01, 23.98], [4.12, 0.92, 23.99], [4.35, 5.86, 23.93], [2.81, 3.07, 24.06], [1.2, 5.8, 24.01], [2.89, 8.17, 24.13], [0.07, 3.33, 24.32], [1.38, 7.33, 25.07], [2.88, 0.0, 25.02], [4.28, 7.4, 25.12], [4.22, 2.44, 25.33], [5.46, 5.0, 25.06], [1.36, 2.2, 25.09], [2.77, 1.58, 26.06], [5.66, 6.54, 26.05], [4.09, 8.98, 26.26], [5.69, 1.66, 26.17], [1.56, 8.97, 25.96], [2.79, 6.76, 26.26], [4.31, 4.11, 26.18], [0.07, 9.78, 26.89], [2.71, 8.33, 27.27], [3.15, 5.09, 27.24], [3.33, 7.78, 28.85], [5.25, 0.09, 52.77], [5.26, 3.6, 52.77], [0.27, 6.78, 52.5], [0.42, 1.84, 52.22], [0.94, 4.93, 52.01], [0.94, 8.64, 52.01], [2.04, 0.58, 51.96], [2.04, 3.1, 51.95], [2.93, 8.08, 51.57], [2.93, 5.49, 51.57], [3.73, 3.7, 51.33], [3.73, 9.87, 51.33], [4.35, 6.78, 51.04], [4.9, 1.84, 50.75], [5.57, 8.53, 50.48], [5.57, 5.03, 50.47], [3.55, 0.09, 49.21], [3.55, 3.59, 49.21], [4.19, 6.78, 48.97], [4.61, 1.84, 48.73], [5.28, 4.91, 48.48], [5.28, 8.65, 48.48], [0.41, 0.56, 48.15], [0.42, 3.12, 48.15], [1.36, 8.07, 47.92], [1.36, 5.5, 47.92], [2.19, 3.7, 47.61], [2.19, 9.87, 47.62], [2.86, 6.78, 47.38], [3.29, 1.84, 47.2], [3.97, 8.53, 46.95], [3.97, 5.03, 46.96], [2.08, 0.09, 45.59], [2.08, 3.59, 45.59], [2.76, 6.78, 45.34], [3.19, 1.84, 45.16], [3.86, 4.93, 44.93], [3.85, 8.63, 44.93], [4.69, 0.55, 44.63], [4.69, 3.13, 44.63], [5.64, 8.07, 44.32], [5.64, 5.5, 44.32], [0.77, 3.7, 44.01], [0.76, 9.87, 44.02], [1.43, 6.78, 43.78], [1.86, 1.84, 43.6], [2.54, 8.53, 43.35], [2.54, 5.03, 43.36], [0.66, 0.09, 41.99], [0.65, 3.59, 41.99], [1.33, 6.78, 41.74], [1.76, 1.84, 41.56], [2.43, 4.93, 41.33], [2.43, 8.63, 41.33], [3.26, 0.55, 41.03], [3.26, 3.13, 41.03], [4.21, 8.07, 40.71], [4.21, 5.5, 40.71], [5.04, 3.7, 40.41], [5.04, 9.87, 40.41], [0.0, 6.78, 40.18], [0.43, 1.84, 40.0], [1.11, 8.53, 39.75], [1.11, 5.03, 39.75], [4.93, 0.09, 38.39], [4.93, 3.59, 38.39], [5.61, 6.78, 38.14], [0.34, 1.84, 37.95], [1.0, 4.93, 37.72], [1.0, 8.63, 37.72], [1.83, 0.55, 37.43], [1.83, 3.13, 37.42], [2.78, 8.07, 37.11], [2.78, 5.5, 37.11], [3.61, 3.7, 36.81], [3.61, 9.87, 36.81], [4.28, 6.78, 36.58], [4.71, 1.84, 36.4], [5.39, 8.53, 36.15], [5.39, 5.03, 36.15], [3.5, 0.09, 34.78], [3.5, 3.59, 34.78], [4.18, 6.78, 34.54], [4.61, 1.84, 34.35], [5.28, 4.93, 34.12], [5.27, 8.63, 34.12], [0.36, 0.56, 33.72], [0.42, 3.12, 33.89], [1.36, 8.07, 33.62], [1.34, 5.49, 33.55], [2.19, 3.69, 33.27], [2.2, 9.85, 33.21], [2.82, 6.78, 33.03], [3.24, 1.85, 32.76], [3.87, 8.54, 32.63], [3.95, 5.04, 32.51], [2.13, 0.01, 31.15], [1.96, 3.67, 31.25], [2.59, 6.81, 31.02], [3.11, 1.83, 30.69], [3.78, 4.97, 30.43], [3.91, 8.54, 30.59], [4.47, 0.49, 29.96], [4.58, 3.17, 30.22], [0.06, 8.12, 30.62], [5.48, 5.6, 29.75], [0.84, 3.72, 29.74], [0.69, 0.1, 29.73], [1.26, 6.96, 29.55], [1.56, 1.9, 29.32], [1.11, 8.71, 28.34], [2.27, 5.03, 28.92]], "largest_force_eV_per_A": 0.071}, "notes_on_the_results": {"warnings": ["Alone, the slab of CoAl₂O₄ has states deep in its gap, as a face that isn't fully reconstructed does. Its bare levels, the dipole and the work may therefore be far from a real surface's, and so may the line-up where the crystals hardly bond.", "The joined cell has rearranged, moving an atom of Co in CoAl₂O₄ by 3.1 Å and an atom of N in Ta₃N₅ by 1.6 Å, and another search could end elsewhere.", "The crystals have begun to react or mix, and the values include that. These atoms have lost at least half of their shortest bonds to their own crystal, and are bonded to the other: 1 O of CoAl₂O₄ (from Co to Ta).", "Alone, the slab of CoAl₂O₄ has rearranged, moving an atom of Co by 2.0 Å. Its bare levels are that slab's, and the work is measured against it."]}, "run_times": ["structure search with the learned potential PET-MAD and D3 (224 atoms): 927 s on 16 vCPUs (AMD EPYC).", "r²SCAN+rVV10 potentials and edges of a bulk crystal in our DFT code, 2 runs (14 to 16 atoms): 6 to 10 s each on 16 vCPUs (AMD EPYC).", "HSE06 band edges of a bulk crystal in our DFT code, 2 runs (14 to 16 atoms): 13 to 35 s each on 16 vCPUs (AMD EPYC).", "r²SCAN+rVV10 relaxation of a slab in our DFT code, 2 runs (224 atoms): 912 to 1,516 s each on 60 vCPUs (AMD EPYC, Intel Xeon).", "r²SCAN+rVV10 single point of a slab in our DFT code, 2 runs (224 atoms): 493 to 897 s each on 60 vCPUs (AMD EPYC, Intel Xeon).", "r²SCAN+rVV10 relaxation of a slab in our DFT code, 3 runs (112 atoms): 179 to 334 s each on 16 vCPUs (AMD EPYC).", "r²SCAN+rVV10 single point of a slab in our DFT code, 3 runs (112 atoms): 40 to 197 s each on 16 vCPUs (AMD EPYC)."]}